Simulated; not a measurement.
{"material": "Fm-3m Cu(110) on I-42d CuBSe₂(110)", "family": "metals on semiconductors and insulators", "design": {"substrate": "CuBSe2", "film": "Cu", "fit": 1}, "method": "One abrupt interface between two stoichiometric slabs in vacuum, at 0 K, with the film strained to the substrate. Indices are on the axes of each space group's standard setting. Each crystal was relaxed beforehand in r²SCAN+rVV10 in VASP. The learned potential PET-MAD ranked its faces and endings, and with D3 chose the arrangement, and but for magnetic metals and some other magnets set the film's thinning and inner displacements and each slab's far face, which DFT holds as they are. r²SCAN+rVV10 in our DFT code (PAW, 480 eV, dipole correction) relaxed up to 6 Å on each side of the interface, and the same atoms of each slab alone, for up to three pairs of endings. The values are those of the pair with the highest work of separation less the cost of its two cuts, which is the potential's less what the bare slabs gain in DFT. Band edges are those of the unstrained bulk crystals in HSE06, plus any spin–orbit shift from r²SCAN in VASP, lined up by the atoms' potentials in each slab's middle, and followed to the interface along any field there.", "check_against_measurements": {"summary": "The barriers were compared with published measurements on 249 pairs, whatever face was measured and with a pair's two barriers related by its measured gap, and were 0.45 eV off for electrons and 0.53 for holes (root mean square), with the largest misses on wide gaps. Their differences between two substrates under one metal beat predicting none, though for electrons only narrowly without the gaps of over 5 eV, but those between two metals on one substrate didn't: they were 0.44 eV off against 0.38, though 70% of those measured at 0.2 eV or more had the right sign. The works were compared with those of 62 pairs, mostly from liquid drops on ceramics or glass and then raised by 28% (the median by which the solid metals' calculated surface energies exceed their liquids' measured surface tensions), and were 0.76 J/m² too high on average, most of all on nitrides, SiC and diamond, and their differences were worse than predicting none (1.04 against 0.54 J/m²). The dipole is unchecked. Where two metals' barriers were calculated to differ by 0.65 eV or more, the measured difference was typically a third of that, so a ranking of metals is the calculation's, and may not hold in real contacts. The 25 electron barriers that were calculated at 0.6 eV or less, with 1.5 eV or more for holes, were 0.5 eV too low on average. About a fifth of the library was added after this comparison: most of its magnets, ordered alloys and semimetals, every crystal of over 24 atoms, and those with Pr, Nd or a noble gas. Eleven electron barriers with those metals, seven of them Cr's, were then 0.77 eV off, or 0.43 without Cr on BN, which was 2.2 eV too low. Three more were stopped unfinished.", "properties": {"electron barrier": {"bar": "missed, with an error in a change of substrate of 0.63 eV, against a bar of 0.40 and 1.31 for predicting no change", "least_change_taken_as_resolved": "0.65 eV"}, "hole barrier": {"bar": "missed, with an error in a change of substrate of 0.80 eV, against a bar of 0.40 and 1.71 for predicting no change", "least_change_taken_as_resolved": "0.8 eV"}}, "failed": {"a barrier's change between two metals on one substrate": "an error of 0.44 eV, against a bar of 0.40 and 0.38 for predicting no change", "work of separation": "an error in a change of 1.04 J/m², against a bar of 0.45 and 0.54 for predicting no change"}}, "known_limit": "Against measurements of liquid metals on crystals with a gap, this method's works of separation did worse than predicting no change. They are those of ideal, clean faces, and can be many times the measured ones, above all on diamond, SiC and nitrides. Our DFT code often warns that a k-mesh, which is shifted off Γ, lacks the crystal's symmetry. For 107 bulk crystals with that warning, the HSE06 gaps were within 0.1 eV of VASP's. Its effect on the slabs is untested.", "warnings": ["Nothing tests how far the two crystals would react in time, or whether this interface could be grown. Other faces, endings or oxygen contents can give very different values."], "caution": "Some of these results are doubtful; see the notes after them.", "substrate": {"formula": "CuBSe2", "space_group": "I-42d", "lattice_lengths_A": [5.273, 5.273, 9.643], "face": "(110)", "cells_in_the_ending": 1, "outer_planes_before_relaxing": "CuBSe, Se at 0.3 Å, CuBSe at 2.0 Å, Se at 2.2 Å", "on_the_relaxed_bare_face": "each element's outermost atom lies at a depth of 0.0 Å for Se, 0.9 Å for Cu and 1.1 Å for B", "hse06_gap_eV": 2.34, "r2scan_rvv10_gap_without_spin_orbit_coupling_eV": 1.66, "spin_orbit_coupling_included": true, "bare_ionisation_energy_eV": 5.45, "bare_electron_affinity_eV": 3.1}, "film": {"formula": "Cu", "space_group": "Fm-3m", "lattice_lengths_A": [3.569, 3.569, 3.569], "face": "(110)", "cells_in_the_ending": 1, "outer_planes_before_relaxing": "Cu, Cu at 1.3 Å, Cu at 2.5 Å", "note": "The lattice lengths are the unstrained crystal's, and the bare levels the strained film's.", "bare_work_function_eV": 4.61}, "fit": "4 cells of Cu(110) on 1 of CuBSe₂(110), with [1-11] along [1-11], in 36.0 Å² and 80 atoms; the film is strained by +4.5% and −4.5% in the plane and −0.5% along its normal", "values": {"electron_barrier_eV": 1.64, "hole_barrier_eV": 0.71, "work_of_separation_J_per_m2": 1.27, "shortest_distance_across_A": 2.09, "interface_dipole_eV": -0.13}, "standard_errors": {}, "definitions": {"electron_barrier_eV": "The substrate's conduction edge less the Fermi level.", "hole_barrier_eV": "The Fermi level less the substrate's valence edge.", "work_of_separation_J_per_m2": "The energy to part the interface into two relaxed slabs, with the film still strained.", "shortest_distance_across_A": "The shortest distance between an atom of the substrate and one of the film.", "interface_dipole_eV": "How far joining raises the film's levels against the substrate's, from where a common vacuum level puts them."}, "search": ["the learned potential PET-MAD, with D3's dispersion, relaxed 32 placings, and has a work of separation of 1.48 J/m² for this one", "CuBSe₂ ends, before relaxing and in one cell of its face, in CuBSe, Se at 0.3 Å, CuBSe at 2.0 Å, Se at 2.2 Å"], "other_endings": [], "bonding": "shortest distance across 2.09 Å (Cu–B, the film's atom first); contacts within 1.17 times their covalent radii and 0.7 Å of both atoms' shortest: Cu–B 2.8 per nm² at 2.09 Å, Cu–Se 11.1 per nm² at 2.42–2.64 Å, Cu–Cu 13.9 per nm² at 2.47–2.59 Å", "structure": {"cell_A": [[6.095, 0.0, 0.0], [-1.533, 5.899, 0.0], [0.0, 0.0, 43.2]], "symbols": "Se Cu B Se Se Cu B Se Se Cu B Se Se Cu B Se Se Cu B Se Se Cu B Se Se Cu B Se Se Cu B Se Se Cu B Se Se Cu B Se Cu Cu Cu Cu Cu Cu Cu Cu Cu Cu Cu Cu Cu Cu Cu Cu Cu Cu Cu Cu Cu Cu Cu Cu Cu Cu Cu Cu Cu Cu Cu Cu Cu Cu Cu Cu Cu Cu Cu Cu", "substrate_atoms": 40, "positions_from_the_learned_potential_A": [[5.23, 0.95, 6.56], [1.89, 5.71, 7.49], [-0.53, 2.56, 7.56], [1.32, 3.39, 7.21], [4.34, 3.62, 8.76], [5.97, 0.22, 8.72], [2.36, 2.94, 8.94], [2.18, 0.87, 9.14], [1.47, 3.82, 10.64], [-0.73, 2.96, 10.82], [1.51, 5.89, 10.81], [5.03, 0.61, 10.95], [1.99, 0.6, 12.49], [2.28, 2.95, 12.67], [6.1, 0.0, 12.67], [4.48, 3.82, 12.84], [5.25, 0.87, 14.36], [3.05, 0.0, 14.53], [5.33, 2.95, 14.53], [1.22, 3.55, 14.7], [4.27, 3.55, 16.22], [6.1, 0.0, 16.39], [2.28, 2.95, 16.39], [2.2, 0.87, 16.57], [1.43, 3.82, 18.09], [5.33, 2.95, 18.26], [3.05, 0.0, 18.26], [5.04, 0.6, 18.43], [1.98, 0.61, 19.93], [2.27, 2.96, 20.13], [4.55, 5.88, 20.13], [4.48, 3.81, 20.28], [5.31, 0.86, 21.87], [3.12, 0.0, 21.9], [-0.73, 2.92, 21.93], [1.21, 3.59, 22.17], [4.26, 3.56, 23.61], [4.42, 0.0, 24.33], [2.32, 2.85, 23.74], [2.03, 0.85, 23.84], [2.53, 1.49, 36.64], [0.81, 5.18, 35.53], [2.53, 1.5, 34.23], [0.81, 5.18, 33.02], [2.52, 1.5, 31.79], [0.81, 5.18, 30.55], [2.53, 1.5, 29.32], [0.81, 5.18, 28.09], [2.52, 1.51, 26.86], [0.82, 5.19, 25.66], [4.43, 0.02, 36.64], [2.71, 3.7, 35.53], [4.43, 0.02, 34.23], [2.71, 3.71, 33.02], [4.43, 0.02, 31.79], [2.71, 3.71, 30.55], [4.44, 0.02, 29.31], [2.72, 3.72, 28.09], [4.46, 0.04, 26.82], [2.62, 3.69, 25.64], [0.62, 2.97, 36.64], [0.43, 0.75, 35.53], [0.62, 2.97, 34.23], [0.43, 0.76, 33.02], [0.62, 2.97, 31.79], [0.43, 0.76, 30.54], [0.62, 2.97, 29.32], [0.44, 0.77, 28.07], [0.61, 2.98, 26.83], [0.39, 0.72, 25.62], [4.81, 4.44, 36.64], [4.62, 2.23, 35.53], [4.81, 4.45, 34.23], [4.62, 2.24, 33.02], [4.81, 4.45, 31.79], [4.62, 2.23, 30.54], [4.81, 4.45, 29.33], [4.62, 2.24, 28.06], [4.8, 4.44, 26.85], [4.64, 2.25, 25.6]], "relaxed_positions_A": [[5.23, 0.95, 6.56], [1.89, 5.71, 7.49], [-0.53, 2.56, 7.56], [1.32, 3.39, 7.21], [4.34, 3.62, 8.76], [5.97, 0.22, 8.72], [2.36, 2.94, 8.94], [2.18, 0.87, 9.14], [1.47, 3.82, 10.64], [-0.73, 2.96, 10.82], [1.51, 5.89, 10.81], [5.03, 0.61, 10.95], [1.99, 0.6, 12.49], [2.28, 2.95, 12.67], [6.1, 0.0, 12.67], [4.48, 3.82, 12.84], [5.25, 0.87, 14.36], [3.05, 0.0, 14.53], [5.33, 2.95, 14.53], [1.22, 3.55, 14.7], [4.27, 3.55, 16.22], [6.1, 0.0, 16.39], [2.28, 2.95, 16.39], [2.2, 0.87, 16.57], [1.43, 3.82, 18.09], [5.33, 2.95, 18.26], [3.05, 0.0, 18.26], [5.04, 0.6, 18.43], [1.98, 0.6, 19.94], [2.27, 2.95, 20.14], [4.55, 5.87, 20.13], [4.48, 3.79, 20.27], [5.31, 0.83, 21.86], [3.11, -0.03, 21.91], [-0.73, 2.9, 21.92], [1.22, 3.56, 22.18], [4.26, 3.53, 23.6], [4.4, 0.08, 24.4], [2.31, 2.84, 23.79], [2.02, 0.83, 23.84], [2.53, 1.51, 36.72], [0.82, 5.2, 35.62], [2.54, 1.52, 34.32], [0.81, 5.2, 33.1], [2.53, 1.52, 31.87], [0.81, 5.21, 30.62], [2.54, 1.53, 29.38], [0.8, 5.21, 28.16], [2.52, 1.55, 26.9], [0.81, 5.24, 25.73], [4.44, 0.04, 36.72], [2.72, 3.72, 35.62], [4.44, 0.04, 34.32], [2.72, 3.73, 33.1], [4.44, 0.04, 31.87], [2.71, 3.73, 30.61], [4.44, 0.05, 29.37], [2.72, 3.75, 28.12], [4.45, 0.08, 26.87], [2.62, 3.73, 25.66], [0.63, 2.99, 36.72], [0.44, 0.77, 35.62], [0.63, 2.99, 34.32], [0.44, 0.78, 33.1], [0.63, 2.99, 31.87], [0.44, 0.78, 30.61], [0.62, 2.99, 29.38], [0.44, 0.8, 28.12], [0.6, 3.02, 26.86], [0.39, 0.76, 25.66], [4.82, 4.46, 36.72], [4.63, 2.25, 35.62], [4.82, 4.47, 34.32], [4.63, 2.26, 33.1], [4.81, 4.47, 31.87], [4.63, 2.26, 30.6], [4.81, 4.48, 29.39], [4.62, 2.28, 28.11], [4.79, 4.48, 26.88], [4.63, 2.29, 25.65]], "largest_force_eV_per_A": 0.022}, "notes_on_the_results": {"warnings": ["The joined cell has rearranged, moving an atom of Cu in CuBSe₂ by 1.8 Å, and another search could end elsewhere."]}, "run_times": ["structure search with the learned potential PET-MAD and D3 (80 atoms): 217 s on 16 vCPUs (AMD EPYC).", "r²SCAN+rVV10 potentials and edges of a bulk crystal in our DFT code (8 atoms): 9 s on 16 vCPUs (AMD EPYC).", "HSE06 band edges of a bulk crystal in our DFT code (8 atoms): 15 s on 16 vCPUs (AMD EPYC).", "r²SCAN+rVV10 relaxation of a slab in our DFT code, 3 runs (40 to 80 atoms): 70 to 366 s each on 16 vCPUs (AMD EPYC).", "r²SCAN+rVV10 single point of a slab in our DFT code, 3 runs (40 to 80 atoms): 42 to 223 s each on 16 vCPUs (AMD EPYC)."]}